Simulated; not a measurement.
{"series": "Thermal ALD from Mo(CO)6 and NH3 and then H2", "what_changes": "the film or its face", "about": "These values are gathered from the members' own records, and the series may have further members that aren't given here. A pair of members is compared in the methods that have both. The methods disagree on it if two put it in opposite orders, each by more than any stated margin, and it's otherwise too close to tell if one is within that margin. Signs are counted likewise. A percentage is null where the mean size is within the margin. Agreement between methods doesn't show that they're right.", "quantities": [{"quantity": "the lowest temperature at which the precursor by itself goes on depositing its metal, or a carbide, nitride, oxide or phosphide of it, in K", "methods_and_checks": ["Our own mean-field simulations of thermal ALD on one face of the film, every 25 °C from 50 to 650 °C, with rate constants from plane-wave DFT: rev-vdW-DF2's structures and vibrations, and each functional's single points. Doses are 10 Pa of the precursor for 2 s and 100 Pa of each co-reactant for 10 s. optB88-vdW is close kin to rev-vdW-DF2, and RPBE has no dispersion, which can give a molecule a false barrier to landing. The model has only the film's own surface and buries free carbon only where a quantity says so, so it can miss the decomposition that ends a real window. It assumes that by-products never return, so that an uphill cycle can run, that a dose of Si or B limits itself, and that just one layer of a compound film can react in a cycle, and mixes freely. It also assumes that H and a co-reactant's own species don't crowd the precursor's, though in DFT's layers they do. Many windows rest on that, so a note gives rev-vdW-DF2's value with shared crowding where it differs. Each cycle has its own list of steps, whose choice can change a carbon-bearing precursor's growth hundreds of times, and decide whether there is any. A full layer can jam, since a step's products need their whole size in it, which can give a false lack of growth. Growth can be very sensitive to those sizes: making one residue 7% smaller cut one cycle's a hundredfold, and giving fragments that differ only in H their own sizes, in place of one, moved some onsets by over 200 K, in several functionals alike. Growth counts as the film's where it's near its composition, the precursor doesn't go on depositing with its residues, and no one foreign solid stays favoured, with over one atom a nm² of its foreign elements on the face, through all the doses (in unlimited growth, the precursor's) of the last cycle, or of most of the last ones where they swing. One usually is after some dose, so a real film may be impure. Growth doesn't count as self-limited where a longer dose of the precursor, or of a co-reactant with Al or Zn, was found to raise the deposit steeply, to several layers. All four functionals put every checked deposition from a halide, a carbonyl or RuO4 too far uphill, by about half of its enthalpy's mean size, so a lack of growth, or etching, may be false even where they agree. This model missed our pass mark against published processes (70% of each outcome right, and temperatures within 50 K, better than guessing their median and 75% in order). So did an earlier version, whose cases guided its changes. It ran at its own doses, on flat faces, and is fitted to no case, but wasn't built blind to any. Growth counted, self-limited or not, at any temperature that the paper tried, unless one foreign solid stayed favoured. The figures are rev-vdW-DF2's. Its new cases are too few for a pass. Of 6 processes that grew the metal, it grew it in 3, but all of those are just old cases with one more dose. In 6 that grew an oxide or a nitride, it grew no metal, but nothing else either. For 7 precursors, its temperatures of decomposition were a mean 219 K from the published ones (42% of the absolute temperature; +162 K with its sign), or 120 K (23%; +40 K) if their carbon can become graphite, against 85 K for guessing their median. Many of the published ones are only upper bounds, and one is disputed. On the old cases, which are no test of the changes, it grew the metal in 19 of the 24 that did (RPBE in 4, and rev-vdW-DF2 in 2 if every adsorbate crowds every other), and wrongly in 3 of the 11 that didn't. It was off by 78 K (16%; +58 K) in 18 lowest reported temperatures of growth, against 47 K for guessing, and by 267 K (50%; +255 K) in 8 of decomposition, or 126 K (24%; +37 K) with graphite, against 86 K. Temperatures outside 50 to 650 °C count as those ends, and without graphite 9 of the 15 precursors didn't decompose below 650 °C. Most of the processes that grew the metal burn the ligands of Ru, Rh or Ir, and none confirms the model's growth from a chloride, or of a silicide or an aluminide. The model also missed our pass mark on published processes for Co, Cu, Ni, Pt, W and four nitrides, with no silicide or aluminide among them. They were listed beforehand, but the model was then changed after runs on closely related cycles, and a few weren't calculated. In rev-vdW-DF2 it grew the metal in 13 of 15 that did (7 if every adsorbate crowds every other, and 4 in RPBE), though two of those were only a Cu precursor's own decomposition. The count stayed at 13 until more of nitrogen's steps were added, which made it 14, but that came after these results had been seen, so the gain is no test. It grew the metal in just 2 of 12 more that had been set aside as poorer tests. It grew a conducting nitride in 2 of 10 that did, and only from 450 °C. Of 28 that gave an oxide, another nitride or nothing, it wrongly grew the conductor in 11 (4 with that crowding), and nothing in 14. With O₂ or O₃ as the only co-reactant, all 12 processes of Co, Cu, Ni and W really gave oxides, but it gave the metal in 7. It was off by a mean 122 K (23% of the absolute temperature; +89 K with its sign) in 11 lowest reported temperatures of growth, most of all on the nitrides, against 79 K for guessing their median. In 11 temperatures of decomposition, many only bounds and none on Cu or Ni, it was off by 264 K (51%; +264 K), or 135 K (26%; +84 K) with graphite, against 66 K. Those figures count as 650 °C the 2 that didn't grow below that, and the 7 that didn't decompose (1 with graphite)."], "members": [{"member": "Mo(110)", "note": "Perhaps lower in RPBE. The precursor's carbon has no sink in the model's main runs, so any that stays shuts the face, and limits the growth by assumption. A lack of deposition by the precursor alone, or a window's upper end, is therefore no sign that it's stable. In the other limit, if its carbon can also become graphite with no barrier, which may be too easy, the precursor alone first goes on depositing at 125 °C in rev-vdW-DF2. Only bare C atoms and chains become graphite, so any other fragments can jam the face, and delay that by over 100 K. Near or below the simulated amounts of O*, DFT's layers rebuild the face or react, so their saturation is unsure, and a real face may go on reacting.", "rev-vdW-DF2": 398.0, "r²SCAN+rVV10": 423.0, "optB88-vdW": 398.0, "RPBE": 323.0}, {"member": "β-Mo₂N(001)", "note": "With shared crowding, 473 K. On a nitride the model has only some of the states through which a real cycle may run, and the metal has to lose its halogens and organic ligands before it joins the film. That can decide the outcome, so a lack of growth may be false. Any metal from the precursor by itself grows at this compound face's rates, though it would soon cover the face, so such growth may be false. The precursor's carbon has no sink in the model's main runs, so any that stays shuts the face, and limits the growth by assumption. A lack of deposition by the precursor alone, or a window's upper end, is therefore no sign that it's stable. In the other limit, if its carbon can also become graphite with no barrier, which may be too easy, the precursor alone first goes on depositing at 225 °C in rev-vdW-DF2. Only bare C atoms and chains become graphite, so any other fragments can jam the face, and delay that by over 100 K.", "rev-vdW-DF2": 523.0, "r²SCAN+rVV10": 523.0, "optB88-vdW": 448.0, "RPBE": 423.0}], "agreement": {"margin": 25.0, "all methods but RPBE": {"on_each_member's_sign": {"agree": 2, "disagree": 0}, "on_each_pair's_order": {"agree": 1, "disagree": 0}}, "all methods": {"on_each_member's_sign": {"agree": 2, "disagree": 0}, "on_each_pair's_order": {"agree": 1, "disagree": 0}}, "r²SCAN+rVV10 against rev-vdW-DF2": {"on_each_member's_sign": {"agree": 2, "disagree": 0}, "on_each_pair's_order": {"agree": 1, "disagree": 0}, "mean_difference": 12.5, "mean_absolute_difference_as_percent_of_the_mean_size": 2.7, "mean_absolute_difference_in_changes_between_members_as_percent_of_their_mean_size": 20.0}, "optB88-vdW against rev-vdW-DF2": {"on_each_member's_sign": {"agree": 2, "disagree": 0}, "on_each_pair's_order": {"agree": 1, "disagree": 0}, "mean_difference": -37.5, "mean_absolute_difference_as_percent_of_the_mean_size": 8.1, "mean_absolute_difference_in_changes_between_members_as_percent_of_their_mean_size": 60.0}, "RPBE against rev-vdW-DF2": {"on_each_member's_sign": {"agree": 2, "disagree": 0}, "on_each_pair's_order": {"agree": 1, "disagree": 0}, "mean_difference": -87.5, "mean_absolute_difference_as_percent_of_the_mean_size": 19.0, "mean_absolute_difference_in_changes_between_members_as_percent_of_their_mean_size": 20.0}}}, {"quantity": "the lowest temperature at which one dose of the precursor by itself leaves a C atom a nm² in broken ligands, in K", "methods_and_checks": ["Our own mean-field simulations of thermal ALD on one face of the film, every 25 °C from 50 to 650 °C, with rate constants from plane-wave DFT: rev-vdW-DF2's structures and vibrations, and each functional's single points. Doses are 10 Pa of the precursor for 2 s and 100 Pa of each co-reactant for 10 s. optB88-vdW is close kin to rev-vdW-DF2, and RPBE has no dispersion, which can give a molecule a false barrier to landing. The model has only the film's own surface and buries free carbon only where a quantity says so, so it can miss the decomposition that ends a real window. It assumes that by-products never return, so that an uphill cycle can run, that a dose of Si or B limits itself, and that just one layer of a compound film can react in a cycle, and mixes freely. It also assumes that H and a co-reactant's own species don't crowd the precursor's, though in DFT's layers they do. Many windows rest on that, so a note gives rev-vdW-DF2's value with shared crowding where it differs. Each cycle has its own list of steps, whose choice can change a carbon-bearing precursor's growth hundreds of times, and decide whether there is any. A full layer can jam, since a step's products need their whole size in it, which can give a false lack of growth. Growth can be very sensitive to those sizes: making one residue 7% smaller cut one cycle's a hundredfold, and giving fragments that differ only in H their own sizes, in place of one, moved some onsets by over 200 K, in several functionals alike. Growth counts as the film's where it's near its composition, the precursor doesn't go on depositing with its residues, and no one foreign solid stays favoured, with over one atom a nm² of its foreign elements on the face, through all the doses (in unlimited growth, the precursor's) of the last cycle, or of most of the last ones where they swing. One usually is after some dose, so a real film may be impure. Growth doesn't count as self-limited where a longer dose of the precursor, or of a co-reactant with Al or Zn, was found to raise the deposit steeply, to several layers. All four functionals put every checked deposition from a halide, a carbonyl or RuO4 too far uphill, by about half of its enthalpy's mean size, so a lack of growth, or etching, may be false even where they agree. This model missed our pass mark against published processes (70% of each outcome right, and temperatures within 50 K, better than guessing their median and 75% in order). So did an earlier version, whose cases guided its changes. It ran at its own doses, on flat faces, and is fitted to no case, but wasn't built blind to any. Growth counted, self-limited or not, at any temperature that the paper tried, unless one foreign solid stayed favoured. The figures are rev-vdW-DF2's. Its new cases are too few for a pass. Of 6 processes that grew the metal, it grew it in 3, but all of those are just old cases with one more dose. In 6 that grew an oxide or a nitride, it grew no metal, but nothing else either. For 7 precursors, its temperatures of decomposition were a mean 219 K from the published ones (42% of the absolute temperature; +162 K with its sign), or 120 K (23%; +40 K) if their carbon can become graphite, against 85 K for guessing their median. Many of the published ones are only upper bounds, and one is disputed. On the old cases, which are no test of the changes, it grew the metal in 19 of the 24 that did (RPBE in 4, and rev-vdW-DF2 in 2 if every adsorbate crowds every other), and wrongly in 3 of the 11 that didn't. It was off by 78 K (16%; +58 K) in 18 lowest reported temperatures of growth, against 47 K for guessing, and by 267 K (50%; +255 K) in 8 of decomposition, or 126 K (24%; +37 K) with graphite, against 86 K. Temperatures outside 50 to 650 °C count as those ends, and without graphite 9 of the 15 precursors didn't decompose below 650 °C. Most of the processes that grew the metal burn the ligands of Ru, Rh or Ir, and none confirms the model's growth from a chloride, or of a silicide or an aluminide. The model also missed our pass mark on published processes for Co, Cu, Ni, Pt, W and four nitrides, with no silicide or aluminide among them. They were listed beforehand, but the model was then changed after runs on closely related cycles, and a few weren't calculated. In rev-vdW-DF2 it grew the metal in 13 of 15 that did (7 if every adsorbate crowds every other, and 4 in RPBE), though two of those were only a Cu precursor's own decomposition. The count stayed at 13 until more of nitrogen's steps were added, which made it 14, but that came after these results had been seen, so the gain is no test. It grew the metal in just 2 of 12 more that had been set aside as poorer tests. It grew a conducting nitride in 2 of 10 that did, and only from 450 °C. Of 28 that gave an oxide, another nitride or nothing, it wrongly grew the conductor in 11 (4 with that crowding), and nothing in 14. With O₂ or O₃ as the only co-reactant, all 12 processes of Co, Cu, Ni and W really gave oxides, but it gave the metal in 7. It was off by a mean 122 K (23% of the absolute temperature; +89 K with its sign) in 11 lowest reported temperatures of growth, most of all on the nitrides, against 79 K for guessing their median. In 11 temperatures of decomposition, many only bounds and none on Cu or Ni, it was off by 264 K (51%; +264 K), or 135 K (26%; +84 K) with graphite, against 66 K. Those figures count as 650 °C the 2 that didn't grow below that, and the 7 that didn't decompose (1 with graphite)."], "members": [{"member": "Mo(110)", "note": "The precursor's carbon has no sink in the model's main runs, so any that stays shuts the face, and limits the growth by assumption. A lack of deposition by the precursor alone, or a window's upper end, is therefore no sign that it's stable. In the other limit, if its carbon can also become graphite with no barrier, which may be too easy, the precursor alone first goes on depositing at 125 °C in rev-vdW-DF2. Only bare C atoms and chains become graphite, so any other fragments can jam the face, and delay that by over 100 K. Near or below the simulated amounts of O*, DFT's layers rebuild the face or react, so their saturation is unsure, and a real face may go on reacting.", "rev-vdW-DF2": 473.0, "r²SCAN+rVV10": 523.0, "optB88-vdW": 448.0, "RPBE": 398.0}, {"member": "β-Mo₂N(001)", "note": "With shared crowding, 748 K. On a nitride the model has only some of the states through which a real cycle may run, and the metal has to lose its halogens and organic ligands before it joins the film. That can decide the outcome, so a lack of growth may be false. Any metal from the precursor by itself grows at this compound face's rates, though it would soon cover the face, so such growth may be false. The precursor's carbon has no sink in the model's main runs, so any that stays shuts the face, and limits the growth by assumption. A lack of deposition by the precursor alone, or a window's upper end, is therefore no sign that it's stable. In the other limit, if its carbon can also become graphite with no barrier, which may be too easy, the precursor alone first goes on depositing at 225 °C in rev-vdW-DF2. Only bare C atoms and chains become graphite, so any other fragments can jam the face, and delay that by over 100 K.", "rev-vdW-DF2": 498.0, "r²SCAN+rVV10": 523.0, "optB88-vdW": 448.0, "RPBE": 548.0}], "agreement": {"margin": 25.0, "all methods but RPBE": {"on_each_member's_sign": {"agree": 2, "disagree": 0}, "on_each_pair's_order": {"agree": 0, "disagree": 0, "too_close_to_tell": 1}}, "all methods": {"on_each_member's_sign": {"agree": 2, "disagree": 0}, "on_each_pair's_order": {"agree": 0, "disagree": 0, "too_close_to_tell": 1}}, "r²SCAN+rVV10 against rev-vdW-DF2": {"on_each_member's_sign": {"agree": 2, "disagree": 0}, "on_each_pair's_order": {"agree": 0, "disagree": 0, "too_close_to_tell": 1}, "mean_difference": 37.5, "mean_absolute_difference_as_percent_of_the_mean_size": 7.7, "mean_absolute_difference_in_changes_between_members_as_percent_of_their_mean_size": null}, "optB88-vdW against rev-vdW-DF2": {"on_each_member's_sign": {"agree": 2, "disagree": 0}, "on_each_pair's_order": {"agree": 0, "disagree": 0, "too_close_to_tell": 1}, "mean_difference": -37.5, "mean_absolute_difference_as_percent_of_the_mean_size": 7.7, "mean_absolute_difference_in_changes_between_members_as_percent_of_their_mean_size": null}, "RPBE against rev-vdW-DF2": {"on_each_member's_sign": {"agree": 2, "disagree": 0}, "on_each_pair's_order": {"agree": 0, "disagree": 0, "too_close_to_tell": 1}, "mean_difference": -12.5, "mean_absolute_difference_as_percent_of_the_mean_size": 12.9, "mean_absolute_difference_in_changes_between_members_as_percent_of_their_mean_size": null}}}, {"quantity": "the lowest temperature at which the precursor by itself goes on depositing if its carbon can also become graphite with no barrier, in K", "methods_and_checks": ["Our own mean-field simulations of thermal ALD on one face of the film, every 25 °C from 50 to 650 °C, with rate constants from plane-wave DFT: rev-vdW-DF2's structures and vibrations, and each functional's single points. Doses are 10 Pa of the precursor for 2 s and 100 Pa of each co-reactant for 10 s. optB88-vdW is close kin to rev-vdW-DF2, and RPBE has no dispersion, which can give a molecule a false barrier to landing. The model has only the film's own surface and buries free carbon only where a quantity says so, so it can miss the decomposition that ends a real window. It assumes that by-products never return, so that an uphill cycle can run, that a dose of Si or B limits itself, and that just one layer of a compound film can react in a cycle, and mixes freely. It also assumes that H and a co-reactant's own species don't crowd the precursor's, though in DFT's layers they do. Many windows rest on that, so a note gives rev-vdW-DF2's value with shared crowding where it differs. Each cycle has its own list of steps, whose choice can change a carbon-bearing precursor's growth hundreds of times, and decide whether there is any. A full layer can jam, since a step's products need their whole size in it, which can give a false lack of growth. Growth can be very sensitive to those sizes: making one residue 7% smaller cut one cycle's a hundredfold, and giving fragments that differ only in H their own sizes, in place of one, moved some onsets by over 200 K, in several functionals alike. Growth counts as the film's where it's near its composition, the precursor doesn't go on depositing with its residues, and no one foreign solid stays favoured, with over one atom a nm² of its foreign elements on the face, through all the doses (in unlimited growth, the precursor's) of the last cycle, or of most of the last ones where they swing. One usually is after some dose, so a real film may be impure. Growth doesn't count as self-limited where a longer dose of the precursor, or of a co-reactant with Al or Zn, was found to raise the deposit steeply, to several layers. All four functionals put every checked deposition from a halide, a carbonyl or RuO4 too far uphill, by about half of its enthalpy's mean size, so a lack of growth, or etching, may be false even where they agree. This model missed our pass mark against published processes (70% of each outcome right, and temperatures within 50 K, better than guessing their median and 75% in order). So did an earlier version, whose cases guided its changes. It ran at its own doses, on flat faces, and is fitted to no case, but wasn't built blind to any. Growth counted, self-limited or not, at any temperature that the paper tried, unless one foreign solid stayed favoured. The figures are rev-vdW-DF2's. Its new cases are too few for a pass. Of 6 processes that grew the metal, it grew it in 3, but all of those are just old cases with one more dose. In 6 that grew an oxide or a nitride, it grew no metal, but nothing else either. For 7 precursors, its temperatures of decomposition were a mean 219 K from the published ones (42% of the absolute temperature; +162 K with its sign), or 120 K (23%; +40 K) if their carbon can become graphite, against 85 K for guessing their median. Many of the published ones are only upper bounds, and one is disputed. On the old cases, which are no test of the changes, it grew the metal in 19 of the 24 that did (RPBE in 4, and rev-vdW-DF2 in 2 if every adsorbate crowds every other), and wrongly in 3 of the 11 that didn't. It was off by 78 K (16%; +58 K) in 18 lowest reported temperatures of growth, against 47 K for guessing, and by 267 K (50%; +255 K) in 8 of decomposition, or 126 K (24%; +37 K) with graphite, against 86 K. Temperatures outside 50 to 650 °C count as those ends, and without graphite 9 of the 15 precursors didn't decompose below 650 °C. Most of the processes that grew the metal burn the ligands of Ru, Rh or Ir, and none confirms the model's growth from a chloride, or of a silicide or an aluminide. The model also missed our pass mark on published processes for Co, Cu, Ni, Pt, W and four nitrides, with no silicide or aluminide among them. They were listed beforehand, but the model was then changed after runs on closely related cycles, and a few weren't calculated. In rev-vdW-DF2 it grew the metal in 13 of 15 that did (7 if every adsorbate crowds every other, and 4 in RPBE), though two of those were only a Cu precursor's own decomposition. The count stayed at 13 until more of nitrogen's steps were added, which made it 14, but that came after these results had been seen, so the gain is no test. It grew the metal in just 2 of 12 more that had been set aside as poorer tests. It grew a conducting nitride in 2 of 10 that did, and only from 450 °C. Of 28 that gave an oxide, another nitride or nothing, it wrongly grew the conductor in 11 (4 with that crowding), and nothing in 14. With O₂ or O₃ as the only co-reactant, all 12 processes of Co, Cu, Ni and W really gave oxides, but it gave the metal in 7. It was off by a mean 122 K (23% of the absolute temperature; +89 K with its sign) in 11 lowest reported temperatures of growth, most of all on the nitrides, against 79 K for guessing their median. In 11 temperatures of decomposition, many only bounds and none on Cu or Ni, it was off by 264 K (51%; +264 K), or 135 K (26%; +84 K) with graphite, against 66 K. Those figures count as 650 °C the 2 that didn't grow below that, and the 7 that didn't decompose (1 with graphite)."], "members": [{"member": "Mo(110)", "note": "Perhaps lower in RPBE. The precursor's carbon has no sink in the model's main runs, so any that stays shuts the face, and limits the growth by assumption. A lack of deposition by the precursor alone, or a window's upper end, is therefore no sign that it's stable. In the other limit, if its carbon can also become graphite with no barrier, which may be too easy, the precursor alone first goes on depositing at 125 °C in rev-vdW-DF2. Only bare C atoms and chains become graphite, so any other fragments can jam the face, and delay that by over 100 K. Near or below the simulated amounts of O*, DFT's layers rebuild the face or react, so their saturation is unsure, and a real face may go on reacting.", "rev-vdW-DF2": 398.0, "r²SCAN+rVV10": 423.0, "optB88-vdW": 398.0, "RPBE": 323.0}, {"member": "β-Mo₂N(001)", "note": "With shared crowding, 473 K. On a nitride the model has only some of the states through which a real cycle may run, and the metal has to lose its halogens and organic ligands before it joins the film. That can decide the outcome, so a lack of growth may be false. Any metal from the precursor by itself grows at this compound face's rates, though it would soon cover the face, so such growth may be false. The precursor's carbon has no sink in the model's main runs, so any that stays shuts the face, and limits the growth by assumption. A lack of deposition by the precursor alone, or a window's upper end, is therefore no sign that it's stable. In the other limit, if its carbon can also become graphite with no barrier, which may be too easy, the precursor alone first goes on depositing at 225 °C in rev-vdW-DF2. Only bare C atoms and chains become graphite, so any other fragments can jam the face, and delay that by over 100 K.", "rev-vdW-DF2": 498.0, "r²SCAN+rVV10": 523.0, "optB88-vdW": 448.0, "RPBE": 423.0}], "agreement": {"margin": 25.0, "all methods but RPBE": {"on_each_member's_sign": {"agree": 2, "disagree": 0}, "on_each_pair's_order": {"agree": 1, "disagree": 0}}, "all methods": {"on_each_member's_sign": {"agree": 2, "disagree": 0}, "on_each_pair's_order": {"agree": 1, "disagree": 0}}, "r²SCAN+rVV10 against rev-vdW-DF2": {"on_each_member's_sign": {"agree": 2, "disagree": 0}, "on_each_pair's_order": {"agree": 1, "disagree": 0}, "mean_difference": 25.0, "mean_absolute_difference_as_percent_of_the_mean_size": 5.6, "mean_absolute_difference_in_changes_between_members_as_percent_of_their_mean_size": 0.0}, "optB88-vdW against rev-vdW-DF2": {"on_each_member's_sign": {"agree": 2, "disagree": 0}, "on_each_pair's_order": {"agree": 1, "disagree": 0}, "mean_difference": -25.0, "mean_absolute_difference_as_percent_of_the_mean_size": 5.6, "mean_absolute_difference_in_changes_between_members_as_percent_of_their_mean_size": 50.0}, "RPBE against rev-vdW-DF2": {"on_each_member's_sign": {"agree": 2, "disagree": 0}, "on_each_pair's_order": {"agree": 1, "disagree": 0}, "mean_difference": -75.0, "mean_absolute_difference_as_percent_of_the_mean_size": 16.7, "mean_absolute_difference_in_changes_between_members_as_percent_of_their_mean_size": 0.0}}}, {"quantity": "the width of the film's window of self-limited growth up to 400 °C, in K (25 for each temperature in it)", "methods_and_checks": ["Our own mean-field simulations of thermal ALD on one face of the film, every 25 °C from 50 to 650 °C, with rate constants from plane-wave DFT: rev-vdW-DF2's structures and vibrations, and each functional's single points. Doses are 10 Pa of the precursor for 2 s and 100 Pa of each co-reactant for 10 s. optB88-vdW is close kin to rev-vdW-DF2, and RPBE has no dispersion, which can give a molecule a false barrier to landing. The model has only the film's own surface and buries free carbon only where a quantity says so, so it can miss the decomposition that ends a real window. It assumes that by-products never return, so that an uphill cycle can run, that a dose of Si or B limits itself, and that just one layer of a compound film can react in a cycle, and mixes freely. It also assumes that H and a co-reactant's own species don't crowd the precursor's, though in DFT's layers they do. Many windows rest on that, so a note gives rev-vdW-DF2's value with shared crowding where it differs. Each cycle has its own list of steps, whose choice can change a carbon-bearing precursor's growth hundreds of times, and decide whether there is any. A full layer can jam, since a step's products need their whole size in it, which can give a false lack of growth. Growth can be very sensitive to those sizes: making one residue 7% smaller cut one cycle's a hundredfold, and giving fragments that differ only in H their own sizes, in place of one, moved some onsets by over 200 K, in several functionals alike. Growth counts as the film's where it's near its composition, the precursor doesn't go on depositing with its residues, and no one foreign solid stays favoured, with over one atom a nm² of its foreign elements on the face, through all the doses (in unlimited growth, the precursor's) of the last cycle, or of most of the last ones where they swing. One usually is after some dose, so a real film may be impure. Growth doesn't count as self-limited where a longer dose of the precursor, or of a co-reactant with Al or Zn, was found to raise the deposit steeply, to several layers. All four functionals put every checked deposition from a halide, a carbonyl or RuO4 too far uphill, by about half of its enthalpy's mean size, so a lack of growth, or etching, may be false even where they agree. This model missed our pass mark against published processes (70% of each outcome right, and temperatures within 50 K, better than guessing their median and 75% in order). So did an earlier version, whose cases guided its changes. It ran at its own doses, on flat faces, and is fitted to no case, but wasn't built blind to any. Growth counted, self-limited or not, at any temperature that the paper tried, unless one foreign solid stayed favoured. The figures are rev-vdW-DF2's. Its new cases are too few for a pass. Of 6 processes that grew the metal, it grew it in 3, but all of those are just old cases with one more dose. In 6 that grew an oxide or a nitride, it grew no metal, but nothing else either. For 7 precursors, its temperatures of decomposition were a mean 219 K from the published ones (42% of the absolute temperature; +162 K with its sign), or 120 K (23%; +40 K) if their carbon can become graphite, against 85 K for guessing their median. Many of the published ones are only upper bounds, and one is disputed. On the old cases, which are no test of the changes, it grew the metal in 19 of the 24 that did (RPBE in 4, and rev-vdW-DF2 in 2 if every adsorbate crowds every other), and wrongly in 3 of the 11 that didn't. It was off by 78 K (16%; +58 K) in 18 lowest reported temperatures of growth, against 47 K for guessing, and by 267 K (50%; +255 K) in 8 of decomposition, or 126 K (24%; +37 K) with graphite, against 86 K. Temperatures outside 50 to 650 °C count as those ends, and without graphite 9 of the 15 precursors didn't decompose below 650 °C. Most of the processes that grew the metal burn the ligands of Ru, Rh or Ir, and none confirms the model's growth from a chloride, or of a silicide or an aluminide. The model also missed our pass mark on published processes for Co, Cu, Ni, Pt, W and four nitrides, with no silicide or aluminide among them. They were listed beforehand, but the model was then changed after runs on closely related cycles, and a few weren't calculated. In rev-vdW-DF2 it grew the metal in 13 of 15 that did (7 if every adsorbate crowds every other, and 4 in RPBE), though two of those were only a Cu precursor's own decomposition. The count stayed at 13 until more of nitrogen's steps were added, which made it 14, but that came after these results had been seen, so the gain is no test. It grew the metal in just 2 of 12 more that had been set aside as poorer tests. It grew a conducting nitride in 2 of 10 that did, and only from 450 °C. Of 28 that gave an oxide, another nitride or nothing, it wrongly grew the conductor in 11 (4 with that crowding), and nothing in 14. With O₂ or O₃ as the only co-reactant, all 12 processes of Co, Cu, Ni and W really gave oxides, but it gave the metal in 7. It was off by a mean 122 K (23% of the absolute temperature; +89 K with its sign) in 11 lowest reported temperatures of growth, most of all on the nitrides, against 79 K for guessing their median. In 11 temperatures of decomposition, many only bounds and none on Cu or Ni, it was off by 264 K (51%; +264 K), or 135 K (26%; +84 K) with graphite, against 66 K. Those figures count as 650 °C the 2 that didn't grow below that, and the 7 that didn't decompose (1 with graphite)."], "members": [{"member": "Mo(110)", "note": "The precursor's carbon has no sink in the model's main runs, so any that stays shuts the face, and limits the growth by assumption. A lack of deposition by the precursor alone, or a window's upper end, is therefore no sign that it's stable. In the other limit, if its carbon can also become graphite with no barrier, which may be too easy, the precursor alone first goes on depositing at 125 °C in rev-vdW-DF2. Only bare C atoms and chains become graphite, so any other fragments can jam the face, and delay that by over 100 K. Near or below the simulated amounts of O*, DFT's layers rebuild the face or react, so their saturation is unsure, and a real face may go on reacting.", "rev-vdW-DF2": 0.0, "r²SCAN+rVV10": 0.0, "optB88-vdW": 0.0, "RPBE": 0.0}, {"member": "β-Mo₂N(001)", "note": "On a nitride the model has only some of the states through which a real cycle may run, and the metal has to lose its halogens and organic ligands before it joins the film. That can decide the outcome, so a lack of growth may be false. In rev-vdW-DF2 a deposit of another composition grows at 225 to 650 °C, which doesn't count as the film. At 225 °C the solids gain 1.0 N for each Mo. Any metal from the precursor by itself grows at this compound face's rates, though it would soon cover the face, so such growth may be false. The precursor's carbon has no sink in the model's main runs, so any that stays shuts the face, and limits the growth by assumption. A lack of deposition by the precursor alone, or a window's upper end, is therefore no sign that it's stable. In the other limit, if its carbon can also become graphite with no barrier, which may be too easy, the precursor alone first goes on depositing at 225 °C in rev-vdW-DF2. Only bare C atoms and chains become graphite, so any other fragments can jam the face, and delay that by over 100 K. In rev-vdW-DF2 at 250 to 400 °C a dose converts or removes nearly all of the main solid in the one layer within reach, so with a deeper reach it might go on. Near or below the simulated amounts of N*, DFT's layers rebuild the face or react, so their saturation is unsure, and a real face may go on reacting.", "rev-vdW-DF2": 0.0, "r²SCAN+rVV10": 0.0, "optB88-vdW": 0.0, "RPBE": 0.0}], "agreement": {"margin": 25.0, "all methods but RPBE": {"on_each_member's_sign": {"agree": 0, "disagree": 0, "too_close_to_tell": 2}, "on_each_pair's_order": {"agree": 0, "disagree": 0, "too_close_to_tell": 1}}, "all methods": {"on_each_member's_sign": {"agree": 0, "disagree": 0, "too_close_to_tell": 2}, "on_each_pair's_order": {"agree": 0, "disagree": 0, "too_close_to_tell": 1}}, "r²SCAN+rVV10 against rev-vdW-DF2": {"on_each_member's_sign": {"agree": 0, "disagree": 0, "too_close_to_tell": 2}, "on_each_pair's_order": {"agree": 0, "disagree": 0, "too_close_to_tell": 1}, "mean_difference": 0.0, "mean_absolute_difference_as_percent_of_the_mean_size": null, "mean_absolute_difference_in_changes_between_members_as_percent_of_their_mean_size": null}, "optB88-vdW against rev-vdW-DF2": {"on_each_member's_sign": {"agree": 0, "disagree": 0, "too_close_to_tell": 2}, "on_each_pair's_order": {"agree": 0, "disagree": 0, "too_close_to_tell": 1}, "mean_difference": 0.0, "mean_absolute_difference_as_percent_of_the_mean_size": null, "mean_absolute_difference_in_changes_between_members_as_percent_of_their_mean_size": null}, "RPBE against rev-vdW-DF2": {"on_each_member's_sign": {"agree": 0, "disagree": 0, "too_close_to_tell": 2}, "on_each_pair's_order": {"agree": 0, "disagree": 0, "too_close_to_tell": 1}, "mean_difference": 0.0, "mean_absolute_difference_as_percent_of_the_mean_size": null, "mean_absolute_difference_in_changes_between_members_as_percent_of_their_mean_size": null}}}]}